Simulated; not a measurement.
{"reaction": "PtCl2(CO)2 + CH3OH → Pt(CH3O)Cl(CO)2 + HCl", "what": "Protolysis in the gas: the CH3O of CH3OH takes the place of Cl on Pt, and that leaves with its H.", "about": "One reaction of two uncharged molecules in the gas. The first is a precursor for atomic layer or chemical vapour deposition, a fragment of one or the product of its earlier exchanges, and the other a co-reactant, etchant, by-product or radical that it may meet. Such reactions run where doses overlap, and are only analogues of those on a surface. The reaction was listed by rule, so the same pair may react faster in another way, and its molecules may never have been made. Each is taken as a monomer, though some, such as BH3 and many of Al's, dimerise. Formulas show which atoms are joined, and no multiple bonds.", "method": {"program": "PySCF 2.15.1, in Gaussian basis sets with density fitting. Elements beyond Kr have scalar-relativistic core potentials, and lighter ones no relativity.", "search": "The learned potential OrbMol-v2 searched each molecule's shapes, conformers and spins. It sought the path from random guesses with the bonds half made, and by drawing the free molecules together, and followed each saddle down on both sides. Isomers of one complex are taken to interconvert freely.", "structures": "The lowest few forms of each molecule and the lowest path's saddles were relaxed in ωB97X-D3(BJ), in def2-TZVP with def2-SVP on C and H. So were that path's intermediates, and the reactants' complex and the deepest one where the potential binds them by over 34 kJ/mol, in one whole spin. That functional also gave the harmonic vibrations (by finite differences), the dipoles, the Mayer bond orders and the Hirshfeld charges, whose free atoms are spherical, spin-restricted Hartree–Fock ones.", "energies": "Single points on those structures in def2-TZVPD, with no counterpoise correction. ωB97M-V is the main method, and each molecule has the spin that is lowest in it. Open shells are unrestricted, and so is a singlet saddle, pair's complex or molecule with a partly filled d shell, where ωB97X-D3(BJ) finds that lower. Those states were tested for stability only in that functional, from which the others start. The d⁰ molecules of Cr, Ru and Os were tested too, unless a doubt says otherwise, but are taken as open shells only where all four functionals prefer that by 8 kJ/mol or more, since exact exchange favours it. Other singlet molecules are restricted and untested. r²SCAN has no exact exchange, and usually puts barriers too low. Spin–orbit coupling is left out, but for the levels of free O, OH and halogen atoms, which are from separate first-order PBE0 runs in our DFT code.", "CCSD(T)": "On restricted Hartree–Fock orbitals with a frozen core, in def2-TZVPP, plus MP2's change on going to def2-QZVPP. It isn't extrapolated to a complete basis. Transition metals' outer s and p shells, and the d shells of Ga to Br and In to I, are correlated in these valence bases with no counterpoise correction, which overbinds their saddles and complexes (by up to 26 kJ/mol, or 39%, in a few tests in MP2).", "thermal_terms": "Ideal gases at 1 bar, of rigid rotors with unscaled harmonic vibrations, each in one conformer. The entropy of modes under about 100 cm⁻¹ is damped by Grimme's formula. All the methods share these terms.", "rates": "Transition-state theory from the free reactants over each saddle, with Eckart's tunnelling. That is in series with their meeting, as hard spheres 5 Å across, and with the products' parting, by detailed balance with such a meeting (or for a single product, with its falling apart at kT/h). They're forward rates, in the limit of high pressure, with any complex in a steady state. An error of 10 kJ/mol changes one eightfold at 300 °C. The shared entropies' error can be tenfold too, and isn't in the spread."}, "known_errors": ["Against measurements on small molecules, ωB97M-V missed three of our five marks. Its reaction enthalpies are off by 7 kJ/mol on average (8%) in 27 cases with no transition metal, which passed, and by 20 (24%) in 14 with one, which missed. Its 16 rates of abstraction are off threefold on average, which passed. Its 12 other rates are off twentyfold, and their changes between like cases by 106%, which missed. The worst are its only two of transition metals: Ti(NMe2)4 with NH3 is ten million times too slow, for no known reason, and Fe(CO)4 with H2, which changes spin, 20,000 times too fast. Its 20 activation energies are off by 7 kJ/mol (42%), which missed. In that order CCSD(T), which lacks that Ti case, is off by 6%, 16%, elevenfold, eightfold and 21%. Four more cases have no calculated rate. Nearly all the rates are of silanes and germanes, and none is of Mo, W, Ru, Rh or Ir, nor of an exchange between centres, a silylation, an addition to an oxo or a transfer of O.", "In 47 random cases with a rate, most of them small, a separate search from other random starts gave one over ten times higher in 1 (2%), by 300,000 times, and over ten times lower in 2.", "DFT refines only the potential's lowest saddle for a stage, unless that fails. "], "molecules": {"PtCl2(CO)2": {"spin": "singlet", "reacting_bonds": ["Pt–Cl 2.28 Å, order 0.81"], "charges_e": ["Pt +0.33"], "dipole_D": 5.68, "symmetry_number": 2}, "CH3OH": {"spin": "singlet", "reacting_bonds": ["H–O 0.96 Å, order 0.98"], "dipole_D": 1.78, "symmetry_number": 1}, "Pt(CH3O)Cl(CO)2": {"spin": "singlet", "reacting_bonds": ["Pt–O 1.96 Å, order 0.75"], "charges_e": ["Pt +0.37"], "dipole_D": 3.74, "symmetry_number": 1}, "HCl": {"spin": "singlet", "reacting_bonds": ["H–Cl 1.28 Å, order 0.99"], "dipole_D": 1.26, "symmetry_number": 1}}, "reaction_enthalpy_at_298_K_kJ_mol": {"ωB97M-V": 74.9, "PW6B95-D3(BJ)": 74.3, "PBE0-D3(BJ)": 75.9, "r²SCAN-D4": 64.2, "CCSD(T)": 68.9, "range": "11.7 kJ/mol, 16% of their mean size", "signs": "agree"}, "of_which_zero_point_kJ_mol": -9.3, "reaction_entropy_at_298_K_J_mol_K": -21.1, "ωB97M-V_reaction_free_energy_at_1_bar_kJ_mol": {"100 °C": 82.9, "200 °C": 85.1, "300 °C": 87.1, "400 °C": 89.1}, "paths": [{"whole_spin": "singlet", "tries": 256, "path": "The lowest found. A lower one may exist.", "stages": [{"saddle_between": "the reactants' complex and an intermediate that of the reacting bonds has only the old H–O and the new Pt–O, by descents in DFT", "imaginary_mode_cm-1": "137i", "enthalpy_over_the_free_reactants_at_298_K_kJ_mol": {"ωB97M-V": 87.4, "PW6B95-D3(BJ)": 96.3, "PBE0-D3(BJ)": 98.8, "r²SCAN-D4": 98.1, "CCSD(T)": 99.1, "range": "11.7 kJ/mol, 12% of their mean size", "signs": "agree"}, "of_which_zero_point_kJ_mol": 4.0, "entropy_at_298_K_J_mol_K": -157.7, "parting": ["Pt–Cl 2.72 Å, order 0.41", "H–O 1.00 Å, order 0.84"], "forming": ["Pt–O 2.29 Å, order 0.28", "H–Cl 2.01 Å, order 0.18"], "charge_on_the_first_reactants_atoms_e": -0.08, "structure_Å": "Pt 0.00 0.00 0.00; C 0.62 -0.11 -1.82; O 1.00 -0.16 -2.88; C -0.59 0.24 1.85; O -0.95 0.40 2.91; Cl -2.52 -1.00 0.07; Cl 0.72 2.17 0.03; C 0.46 -2.98 1.15; H 1.52 -2.74 1.28; H -0.10 -2.68 2.04; H 0.35 -4.07 1.00; O -0.01 -2.29 -0.01; H -1.00 -2.31 -0.04"}, {"no_saddle_in_DFT": "The potential has one between an intermediate and the products' complex. DFT converged no saddle from it.", "electronic_energy_of_the_potentials_saddle_over_the_free_reactants_kJ_mol": {"ωB97M-V": 67.0, "PW6B95-D3(BJ)": 78.9, "PBE0-D3(BJ)": 74.0, "r²SCAN-D4": 72.3, "range": "11.9 kJ/mol, 16% of their mean size", "signs": "agree"}}], "lowest_complexes_found": [{"what": "the reactants' complex", "enthalpy_over_the_free_reactants_at_298_K_kJ_mol": {"ωB97M-V": -26.0, "PW6B95-D3(BJ)": -22.8, "PBE0-D3(BJ)": -23.2, "r²SCAN-D4": -23.7, "range": "3.2 kJ/mol, 13% of their mean size", "signs": "agree"}, "entropy_at_298_K_J_mol_K": -132.7, "parting": ["Pt–Cl 2.30 Å, order 0.77", "H–O 0.97 Å, order 0.95"], "forming": ["Pt–O 3.26 Å, order 0.05", "H–Cl 2.51 Å, order 0.05"], "charge_on_the_first_reactants_atoms_e": 0.02}, {"what": "an intermediate that of the reacting bonds has only the old H–O and the new Pt–O", "enthalpy_over_the_free_reactants_at_298_K_kJ_mol": {"ωB97M-V": 70.8, "PW6B95-D3(BJ)": 75.7, "PBE0-D3(BJ)": 68.0, "r²SCAN-D4": 66.2, "range": "9.5 kJ/mol, 14% of their mean size", "signs": "agree"}, "entropy_at_298_K_J_mol_K": -154.8, "parting": ["Pt–Cl 3.30 Å, order 0.06", "H–O 1.00 Å, order 0.82"], "forming": ["Pt–O 2.10 Å, order 0.42", "H–Cl 1.94 Å, order 0.24"], "charge_on_the_first_reactants_atoms_e": -0.13}]}], "rates": {"°C": [100, 200, 300, 400], "log10_rate_constant_cm3_per_molecule_and_s": {"ωB97M-V": [-27.0, -24.3, -22.5, -21.3], "PW6B95-D3(BJ)": [-28.2, -25.3, -23.3, -22.0], "PBE0-D3(BJ)": [-28.6, -25.6, -23.6, -22.2], "r²SCAN-D4": [-28.5, -25.5, -23.5, -22.1], "CCSD(T)": [-28.6, -25.6, -23.6, -22.2], "range": [1.6, 1.3, 1.1, 0.9]}, "ωB97M-V_log10_chance_per_collision": [-17.6, -15.0, -13.2, -12.0], "ωB97M-V_limited_at_300_°C_by": "a saddle", "ωB97M-V_tunnelling_factor_at_the_highest_saddle": [1.0, 1.0, 1.0, 1.0]}, "doubts": ["Some of these results are doubtful; see the notes after them."], "notes_on_the_results": {"doubts": ["A stage of the singlet path has no saddle in DFT, and its rate takes that stage to be no bottleneck."]}, "run_times": ["search over shapes, conformers and spins, with the learned potential OrbMol-v2, 4 runs (2 to 11 atoms): 10 to 44 s each on 4 vCPUs (AMD EPYC, Intel Xeon).", "ωB97X-D3(BJ) relaxations and vibrations, and single points in four functionals, in PySCF (7 atoms): 2,332 s on 16 vCPUs (AMD EPYC).", "ωB97X-D3(BJ) relaxations and vibrations, and single points in four functionals, in PySCF, 2 runs (2 to 6 atoms): 8 to 31 s each on 4 vCPUs (AMD EPYC).", "ωB97X-D3(BJ) relaxations and vibrations, and single points in four functionals, in PySCF (11 atoms): 738 s on 8 vCPUs (AMD EPYC).", "search for a reaction's path, with the learned potential OrbMol-v2, 3 runs (13 atoms): 274 to 738 s each on 16 vCPUs (AMD EPYC).", "ωB97X-D3(BJ) saddle search and vibrations, and single points in four functionals, in PySCF, 2 runs (13 atoms): 3,853 to 4,177 s each on 8 vCPUs (Intel Xeon).", "ωB97X-D3(BJ) relaxation of a complex, its vibrations, and single points in four functionals, in PySCF, 2 runs (13 atoms): 2,016 to 2,159 s each on 8 vCPUs (Intel Xeon).", "CCSD(T) in a triple-zeta basis, and MP2 in that and a quadruple-zeta one, in PySCF (13 atoms): 5,080 s on 32 vCPUs (AMD EPYC).", "CCSD(T) in a triple-zeta basis, and MP2 in that and a quadruple-zeta one, in PySCF, 2 runs (7 to 11 atoms): 822 to 1,873 s each on 16 vCPUs (AMD EPYC).", "CCSD(T) in a triple-zeta basis, and MP2 in that and a quadruple-zeta one, in PySCF, 2 runs (2 to 6 atoms): 4 to 21 s each on 4 vCPUs (AMD EPYC)."]}